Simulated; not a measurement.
{"series": "On fluorinated bixbyite In₂O₃(111), with 3.4 F per nm², one In atom takes one N₂H₄ after another", "what_changes": "their number", "about": "These values are gathered from the members' own records, and the series may have further members that aren't given here. A pair of members is compared in the methods that have both. The methods disagree on it if two put it in opposite orders, each by more than any stated margin, and it's otherwise too close to tell if one is within that margin. Signs are counted likewise. A percentage is null where the mean size is within the margin. Agreement between methods doesn't show that they're right.", "quantities": [{"quantity": "the energy to take up the last ligand, in eV", "methods_and_checks": ["A model of a step in thermal atomic layer etching. Materials and reagents are varied systematically, so this pair needn't be a known or workable etch. Each value is the energy of its equation's right side less the left, so a large positive one is a very unfavourable step. What isn't in square brackets is a gas. Each gas is the one written molecule, though some would condense or form dimers, as those of Al and Ga do strongly. Plane-wave PAW DFT, with no zero-point terms. Learned potentials proposed the structures, r²SCAN+rVV10 converged them, and any other method is a single point on those. RPBE has no dispersion term, so can put a state that dispersion binds, as it does a large adsorbed molecule, far too high. This sort of step hasn't been checked against measurements on surfaces. With two or more ligands on the atom, one search alone can miss a far lower form. "], "members": [{"member": "1", "note": "[surface] + N₂H₄ → [In with 1 N₂H₄]. By a learned potential, the surface with 1 N₂H₄ on its In atom is metastable by about 0.3 eV.", "r²SCAN+rVV10": -1.0, "HSE06-D3(BJ)": -0.89, "rev-vdW-DF2": -0.83, "RPBE": -0.15, "ωB97M-V": -0.94}, {"member": "2", "note": "[In with 1 N₂H₄] + N₂H₄ → [In with 2 N₂H₄]. With 2 N₂H₄, 1 of the surface's own F has gone to a new site, and that state's energy includes this, on which the methods can differ much. In r²SCAN+rVV10 the last N₂H₄'s uptake costs energy. Only forms that hold it on this In atom were counted, so that state may be a forced one, whose energy includes the cost of opening the site, or a lower form was missed. The bonds that tie the atom to the surface fall from 6 to 4. By a learned potential, the surface with 2 N₂H₄ on its In atom is metastable by about 2.2 eV.", "r²SCAN+rVV10": 0.26, "HSE06-D3(BJ)": 0.3, "rev-vdW-DF2": 0.44, "RPBE": 1.46, "ωB97M-V": 0.35}], "agreement": {"margin": 0.03, "all methods but RPBE": {"on_each_member's_sign": {"agree": 2, "disagree": 0}, "on_each_pair's_order": {"agree": 1, "disagree": 0}}, "all methods": {"on_each_member's_sign": {"agree": 2, "disagree": 0}, "on_each_pair's_order": {"agree": 1, "disagree": 0}}, "HSE06-D3(BJ) against r²SCAN+rVV10": {"on_each_member's_sign": {"agree": 2, "disagree": 0}, "on_each_pair's_order": {"agree": 1, "disagree": 0}, "mean_difference": 0.075, "mean_absolute_difference_as_percent_of_the_mean_size": 11.9, "mean_absolute_difference_in_changes_between_members_as_percent_of_their_mean_size": 5.6}, "rev-vdW-DF2 against r²SCAN+rVV10": {"on_each_member's_sign": {"agree": 2, "disagree": 0}, "on_each_pair's_order": {"agree": 1, "disagree": 0}, "mean_difference": 0.175, "mean_absolute_difference_as_percent_of_the_mean_size": 27.8, "mean_absolute_difference_in_changes_between_members_as_percent_of_their_mean_size": 0.8}, "ωB97M-V against r²SCAN+rVV10": {"on_each_member's_sign": {"agree": 2, "disagree": 0}, "on_each_pair's_order": {"agree": 1, "disagree": 0}, "mean_difference": 0.075, "mean_absolute_difference_as_percent_of_the_mean_size": 11.9, "mean_absolute_difference_in_changes_between_members_as_percent_of_their_mean_size": 2.4}, "RPBE against r²SCAN+rVV10": {"on_each_member's_sign": {"agree": 2, "disagree": 0}, "on_each_pair's_order": {"agree": 1, "disagree": 0}, "mean_difference": 1.02, "mean_absolute_difference_as_percent_of_the_mean_size": 162.7, "mean_absolute_difference_in_changes_between_members_as_percent_of_their_mean_size": 27.8}}}, {"quantity": "the energy for the atom to leave with its ligands, in eV", "methods_and_checks": ["A model of a step in thermal atomic layer etching. Materials and reagents are varied systematically, so this pair needn't be a known or workable etch. Each value is the energy of its equation's right side less the left, so a large positive one is a very unfavourable step. What isn't in square brackets is a gas. Each gas is the one written molecule, though some would condense or form dimers, as those of Al and Ga do strongly. Plane-wave PAW DFT, with no zero-point terms. Learned potentials proposed the structures, r²SCAN+rVV10 converged them, and any other method is a single point on those. RPBE has no dispersion term, so can put a state that dispersion binds, as it does a large adsorbed molecule, far too high. This sort of step hasn't been checked against measurements on surfaces. With two or more ligands on the atom, one search alone can miss a far lower form. "], "members": [{"member": "1", "note": "[In with 1 N₂H₄] → [vacancy] + InF₃(N₂H₄). By a learned potential, the surface with 1 N₂H₄ on its In atom is metastable by about 0.3 eV.", "r²SCAN+rVV10": 6.02, "HSE06-D3(BJ)": 5.53, "rev-vdW-DF2": 4.92, "RPBE": 2.87, "ωB97M-V": 6.05}, {"member": "2", "note": "[In with 2 N₂H₄] → [vacancy] + InF₃(N₂H₄)₂. With 2 N₂H₄, 1 of the surface's own F has gone to a new site, and that state's energy includes this, on which the methods can differ much. In r²SCAN+rVV10 the last N₂H₄'s uptake costs energy. Only forms that hold it on this In atom were counted, so that state may be a forced one, whose energy includes the cost of opening the site, or a lower form was missed. The bonds that tie the atom to the surface fall from 6 to 4. By a learned potential, the surface with 2 N₂H₄ on its In atom is metastable by about 2.2 eV.", "r²SCAN+rVV10": 4.44, "HSE06-D3(BJ)": 4.02, "rev-vdW-DF2": 3.32, "RPBE": 0.57, "ωB97M-V": 4.45}], "agreement": {"margin": 0.03, "all methods but RPBE": {"on_each_member's_sign": {"agree": 2, "disagree": 0}, "on_each_pair's_order": {"agree": 1, "disagree": 0}}, "all methods": {"on_each_member's_sign": {"agree": 2, "disagree": 0}, "on_each_pair's_order": {"agree": 1, "disagree": 0}}, "HSE06-D3(BJ) against r²SCAN+rVV10": {"on_each_member's_sign": {"agree": 2, "disagree": 0}, "on_each_pair's_order": {"agree": 1, "disagree": 0}, "mean_difference": -0.455, "mean_absolute_difference_as_percent_of_the_mean_size": 8.7, "mean_absolute_difference_in_changes_between_members_as_percent_of_their_mean_size": 4.4}, "rev-vdW-DF2 against r²SCAN+rVV10": {"on_each_member's_sign": {"agree": 2, "disagree": 0}, "on_each_pair's_order": {"agree": 1, "disagree": 0}, "mean_difference": -1.11, "mean_absolute_difference_as_percent_of_the_mean_size": 21.2, "mean_absolute_difference_in_changes_between_members_as_percent_of_their_mean_size": 1.3}, "ωB97M-V against r²SCAN+rVV10": {"on_each_member's_sign": {"agree": 2, "disagree": 0}, "on_each_pair's_order": {"agree": 1, "disagree": 0}, "mean_difference": 0.02, "mean_absolute_difference_as_percent_of_the_mean_size": 0.4, "mean_absolute_difference_in_changes_between_members_as_percent_of_their_mean_size": 1.3}, "RPBE against r²SCAN+rVV10": {"on_each_member's_sign": {"agree": 2, "disagree": 0}, "on_each_pair's_order": {"agree": 1, "disagree": 0}, "mean_difference": -3.51, "mean_absolute_difference_as_percent_of_the_mean_size": 67.1, "mean_absolute_difference_in_changes_between_members_as_percent_of_their_mean_size": 45.6}}}, {"quantity": "the energy of the whole removal from this site, in eV", "methods_and_checks": ["A model of a step in thermal atomic layer etching. Materials and reagents are varied systematically, so this pair needn't be a known or workable etch. Each value is the energy of its equation's right side less the left, so a large positive one is a very unfavourable step. What isn't in square brackets is a gas. Each gas is the one written molecule, though some would condense or form dimers, as those of Al and Ga do strongly. Plane-wave PAW DFT, with no zero-point terms. Learned potentials proposed the structures, r²SCAN+rVV10 converged them, and any other method is a single point on those. RPBE has no dispersion term, so can put a state that dispersion binds, as it does a large adsorbed molecule, far too high. This sort of step hasn't been checked against measurements on surfaces. With two or more ligands on the atom, one search alone can miss a far lower form. "], "members": [{"member": "1", "note": "[surface] + N₂H₄ → [vacancy] + InF₃(N₂H₄).", "r²SCAN+rVV10": 5.02, "HSE06-D3(BJ)": 4.64, "rev-vdW-DF2": 4.09, "RPBE": 2.72, "ωB97M-V": 5.11}, {"member": "2", "note": "[surface] + 2 N₂H₄ → [vacancy] + InF₃(N₂H₄)₂.", "r²SCAN+rVV10": 3.7, "HSE06-D3(BJ)": 3.43, "rev-vdW-DF2": 2.93, "RPBE": 1.88, "ωB97M-V": 3.87}], "agreement": {"margin": 0.03, "all methods but RPBE": {"on_each_member's_sign": {"agree": 2, "disagree": 0}, "on_each_pair's_order": {"agree": 1, "disagree": 0}}, "all methods": {"on_each_member's_sign": {"agree": 2, "disagree": 0}, "on_each_pair's_order": {"agree": 1, "disagree": 0}}, "HSE06-D3(BJ) against r²SCAN+rVV10": {"on_each_member's_sign": {"agree": 2, "disagree": 0}, "on_each_pair's_order": {"agree": 1, "disagree": 0}, "mean_difference": -0.325, "mean_absolute_difference_as_percent_of_the_mean_size": 7.5, "mean_absolute_difference_in_changes_between_members_as_percent_of_their_mean_size": 8.3}, "rev-vdW-DF2 against r²SCAN+rVV10": {"on_each_member's_sign": {"agree": 2, "disagree": 0}, "on_each_pair's_order": {"agree": 1, "disagree": 0}, "mean_difference": -0.85, "mean_absolute_difference_as_percent_of_the_mean_size": 19.5, "mean_absolute_difference_in_changes_between_members_as_percent_of_their_mean_size": 12.1}, "ωB97M-V against r²SCAN+rVV10": {"on_each_member's_sign": {"agree": 2, "disagree": 0}, "on_each_pair's_order": {"agree": 1, "disagree": 0}, "mean_difference": 0.13, "mean_absolute_difference_as_percent_of_the_mean_size": 3.0, "mean_absolute_difference_in_changes_between_members_as_percent_of_their_mean_size": 6.1}, "RPBE against r²SCAN+rVV10": {"on_each_member's_sign": {"agree": 2, "disagree": 0}, "on_each_pair's_order": {"agree": 1, "disagree": 0}, "mean_difference": -2.06, "mean_absolute_difference_as_percent_of_the_mean_size": 47.2, "mean_absolute_difference_in_changes_between_members_as_percent_of_their_mean_size": 36.4}}}]}